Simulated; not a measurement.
{"series": "added HX (2.8 per nm², or 4/7 for each (1×1) cell of the unreconstructed face), on bare α-quartz SiO₂(0001), closed by siloxane bridges", "what_changes": "the halogen X", "about": "These values are gathered from the members' own records, and the series may have further members that aren't given here. A pair of members is compared in the methods that have both. The methods disagree on it if two put it in opposite orders, each by more than any stated margin, and it's otherwise too close to tell if one is within that margin. Signs are counted likewise. A percentage is null where the mean size is within the margin. Agreement between methods doesn't show that they're right.", "quantities": [{"quantity": "the mean energy of HX(g) → HX(surface, split or whole), in eV", "methods_and_checks": ["r²SCAN+rVV10, on the lowest structures that a search on learned potentials and DFT's relaxations found. A mean or a change counts from the starting surface. RPBE, rev-vdW-DF2 and HSE06 are single points on the r²SCAN+rVV10 structures and lattice, and of those only rev-vdW-DF2 has dispersion. The cell keeps the untreated lattice, so a modified layer can be strained. Energies have no zero-point, thermal or spin–orbit terms, and none is a barrier. These values haven't been checked against measurements."], "members": [{"member": "F", "note": "Back bonds broken in the cell: 4. Added atoms that lie beneath a neighbour, other than H on N, O or a halogen: 0. Atoms other than H, N, O, S and halogens that lie over 1.2 Å from the starting places that they best match: 4 Si (up to 1.4 Å). Still whole: 0 of the 4 HF.", "r²SCAN+rVV10": -1.3, "RPBE": -1.07, "rev-vdW-DF2": -1.24, "HSE06": -1.15}, {"member": "Cl", "note": "Back bonds broken in the cell: 4. Added atoms that lie beneath a neighbour, other than H on N, O or a halogen: 0. Atoms other than H, N, O, S and halogens that lie over 1.2 Å from the starting places that they best match: 4 Si (up to 1.4 Å). Still whole: 0 of the 4 HCl.", "r²SCAN+rVV10": -0.76, "RPBE": -0.56, "rev-vdW-DF2": -0.75, "HSE06": -0.61}, {"member": "Br", "note": "Back bonds broken in the cell: 4. Added atoms that lie beneath a neighbour, other than H on N, O or a halogen: 0. Atoms other than H, N, O, S and halogens that lie over 1.2 Å from the starting places that they best match: 4 Si (up to 1.4 Å). Still whole: 0 of the 4 HBr.", "r²SCAN+rVV10": -0.69, "RPBE": -0.48, "rev-vdW-DF2": -0.69, "HSE06": -0.53}], "agreement": {"margin": 0.03, "all methods": {"on_each_member's_sign": {"agree": 3, "disagree": 0}, "on_each_pair's_order": {"agree": 3, "disagree": 0}}, "RPBE against r²SCAN+rVV10": {"on_each_member's_sign": {"agree": 3, "disagree": 0}, "on_each_pair's_order": {"agree": 3, "disagree": 0}, "mean_difference": 0.213, "mean_absolute_difference_as_percent_of_the_mean_size": 23.3, "mean_absolute_difference_in_changes_between_members_as_percent_of_their_mean_size": 4.9}, "rev-vdW-DF2 against r²SCAN+rVV10": {"on_each_member's_sign": {"agree": 3, "disagree": 0}, "on_each_pair's_order": {"agree": 3, "disagree": 0}, "mean_difference": 0.0233, "mean_absolute_difference_as_percent_of_the_mean_size": 2.5, "mean_absolute_difference_in_changes_between_members_as_percent_of_their_mean_size": 9.8}, "HSE06 against r²SCAN+rVV10": {"on_each_member's_sign": {"agree": 3, "disagree": 0}, "on_each_pair's_order": {"agree": 3, "disagree": 0}, "mean_difference": 0.153, "mean_absolute_difference_as_percent_of_the_mean_size": 16.7, "mean_absolute_difference_in_changes_between_members_as_percent_of_their_mean_size": 1.6}}}, {"quantity": "the rise of the vacuum level over the slab's inside, in eV", "methods_and_checks": ["r²SCAN+rVV10, on the lowest structures that a search on learned potentials and DFT's relaxations found. A mean or a change counts from the starting surface. RPBE, rev-vdW-DF2 and HSE06 are single points on the r²SCAN+rVV10 structures and lattice, and of those only rev-vdW-DF2 has dispersion. The cell keeps the untreated lattice, so a modified layer can be strained. Energies have no zero-point, thermal or spin–orbit terms, and none is a barrier. These values haven't been checked against measurements. A rebuilt layer's shift of levels depends on the structure that its search ended in, which all the methods share. In 76 such layers a second search moved it by a mean 22% (0.24 eV) in r²SCAN+rVV10, and by up to 2 eV, with a change of sign. It moved 78 plain overlayers' shifts by a mean 4%, and seven of those by 0.05 to 0.5 eV."], "members": [{"member": "F", "r²SCAN+rVV10": 0.11, "RPBE": 0.12, "rev-vdW-DF2": 0.1, "HSE06": 0.13}, {"member": "Cl", "r²SCAN+rVV10": -0.22, "RPBE": -0.18, "rev-vdW-DF2": -0.24, "HSE06": -0.23}, {"member": "Br", "r²SCAN+rVV10": -0.31, "RPBE": -0.29, "rev-vdW-DF2": -0.35, "HSE06": -0.33}], "agreement": {"margin": 0.03, "all methods": {"on_each_member's_sign": {"agree": 3, "disagree": 0}, "on_each_pair's_order": {"agree": 3, "disagree": 0}}, "RPBE against r²SCAN+rVV10": {"on_each_member's_sign": {"agree": 3, "disagree": 0}, "on_each_pair's_order": {"agree": 3, "disagree": 0}, "mean_difference": 0.0233, "mean_absolute_difference_as_percent_of_the_mean_size": 10.9, "mean_absolute_difference_in_changes_between_members_as_percent_of_their_mean_size": 7.1}, "rev-vdW-DF2 against r²SCAN+rVV10": {"on_each_member's_sign": {"agree": 3, "disagree": 0}, "on_each_pair's_order": {"agree": 3, "disagree": 0}, "mean_difference": -0.0233, "mean_absolute_difference_as_percent_of_the_mean_size": 10.9, "mean_absolute_difference_in_changes_between_members_as_percent_of_their_mean_size": 7.1}, "HSE06 against r²SCAN+rVV10": {"on_each_member's_sign": {"agree": 3, "disagree": 0}, "on_each_pair's_order": {"agree": 3, "disagree": 0}, "mean_difference": -0.00333, "mean_absolute_difference_as_percent_of_the_mean_size": 7.8, "mean_absolute_difference_in_changes_between_members_as_percent_of_their_mean_size": 9.5}}}, {"quantity": "the energy to take off H₂O(g), in eV", "methods_and_checks": ["r²SCAN+rVV10. Each value is one local removal from the lowest structure that a search found, with ligands from within 5 Å. What stays behind was only relaxed, so a value is an upper bound, and can jump by several eV between members with the atom that was within reach and how well its hole heals. All the methods share those structures, so their agreement doesn't make such a jump a trend in etching. None has been checked against a measurement. RPBE, rev-vdW-DF2 and HSE06 are single points on the r²SCAN+rVV10 structures and lattice, and of those only rev-vdW-DF2 has dispersion. The cell keeps the untreated lattice, so a modified layer can be strained. Energies have no zero-point, thermal or spin–orbit terms, and none is a barrier."], "members": [{"member": "F", "note": "Bonds cut: 2 Si–O and 2 O–H. It had none of its 2 ligands, and took 2 from other atoms. With the rest in its lowest known form it would be 1.80 eV in r²SCAN+rVV10.", "r²SCAN+rVV10": 1.94, "RPBE": 1.77, "rev-vdW-DF2": 1.9, "HSE06": 1.87}, {"member": "Cl", "note": "Bonds cut: 2 Si–O and 2 O–H. It had none of its 2 ligands, and took 2 from other atoms. With the rest in its lowest known form it would be 1.93 eV in r²SCAN+rVV10.", "r²SCAN+rVV10": 2.22, "RPBE": 2.08, "rev-vdW-DF2": 2.15, "HSE06": 2.13}, {"member": "Br", "note": "Bonds cut: 1 Si–O and 1 O–H. It had 1 of its 2 ligands, and took 1 from other atoms.", "r²SCAN+rVV10": 1.68, "RPBE": 0.57, "rev-vdW-DF2": 1.41, "HSE06": 1.22}], "agreement": {"margin": 0.03, "all methods": {"on_each_member's_sign": {"agree": 3, "disagree": 0}, "on_each_pair's_order": {"agree": 3, "disagree": 0}}, "RPBE against r²SCAN+rVV10": {"on_each_member's_sign": {"agree": 3, "disagree": 0}, "on_each_pair's_order": {"agree": 3, "disagree": 0}, "mean_difference": -0.473, "mean_absolute_difference_as_percent_of_the_mean_size": 24.3, "mean_absolute_difference_in_changes_between_members_as_percent_of_their_mean_size": 179.6}, "rev-vdW-DF2 against r²SCAN+rVV10": {"on_each_member's_sign": {"agree": 3, "disagree": 0}, "on_each_pair's_order": {"agree": 3, "disagree": 0}, "mean_difference": -0.127, "mean_absolute_difference_as_percent_of_the_mean_size": 6.5, "mean_absolute_difference_in_changes_between_members_as_percent_of_their_mean_size": 42.6}, "HSE06 against r²SCAN+rVV10": {"on_each_member's_sign": {"agree": 3, "disagree": 0}, "on_each_pair's_order": {"agree": 3, "disagree": 0}, "mean_difference": -0.207, "mean_absolute_difference_as_percent_of_the_mean_size": 10.6, "mean_absolute_difference_in_changes_between_members_as_percent_of_their_mean_size": 72.2}}}]}